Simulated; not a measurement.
{"material": "Ia-3 Y₂O₃(110) on R3m GeTe(11-20)", "family": "junctions of semiconductors and insulators", "design": {"substrate": "GeTe", "film": "Y2O3", "fit": 1}, "method": "One abrupt interface between two stoichiometric slabs in vacuum, at 0 K, with the film strained to the substrate. Indices are on the axes of each space group's standard setting. Each crystal was relaxed beforehand in r²SCAN+rVV10 in VASP. The learned potential PET-MAD ranked its faces and endings, and with D3 chose the arrangement, and but for magnetic metals and some other magnets set the film's thinning and inner displacements and each slab's far face, which DFT holds as they are. r²SCAN+rVV10 in our DFT code (PAW, 480 eV, dipole correction) relaxed up to 6 Å on each side of the interface, and the same atoms of each slab alone, for up to three pairs of endings. The values are those of the pair with the highest work of separation less the cost of its two cuts, which is the potential's less what the bare slabs gain in DFT. Band edges are those of the unstrained bulk crystals in HSE06, plus any spin–orbit shift, lined up by the atoms' potentials in each slab's middle, and followed to the interface along any field there. The spin–orbit shifts of GeTe are HSE06's own, on that build. They're how far the whole zone's edges move, against the mean potential, when the coupling is turned on. The spin–orbit shifts of Y₂O₃ are from r²SCAN in VASP.", "check_against_measurements": {"summary": "The valence offsets were compared with published measurements on 103 pairs, whatever face was measured, and the conduction offsets on 40, many of them derived from measured gaps. They were 0.91 and 0.93 eV off (root mean square). Half of the valence offsets were within 0.38 eV, but 19 missed by over 1 eV, and the worst by 3.9 eV. Sorted afterwards, those with a face that is said to be made neutral by a partly filled plane, or with a warning of a field, did no better than predicting no change, and those with a gap of over 6 eV were about 1.2 eV off. The work and the dipole are unchecked. About a fifth of the library was added after this comparison: most of its magnets, ordered alloys and semimetals, every crystal of over 24 atoms, and those with Pr, Nd or a noble gas.", "properties": {"valence offset": {"bar": "missed, with a mean error in a change of 0.92 eV, against a bar of 0.35 and 1.76 for predicting no change", "least_change_taken_as_resolved": "0.95 eV"}, "conduction offset": {"bar": "missed, with a mean error in a change of 0.70 eV, against a bar of 0.35 and 1.42 for predicting no change", "least_change_taken_as_resolved": "0.95 eV"}}}, "known_limit": "Our DFT code often warns that a k-mesh, which is shifted off Γ, lacks the crystal's symmetry. For 107 bulk crystals with that warning, the HSE06 gaps were within 0.1 eV of VASP's. Its effect on the slabs is untested.", "warnings": ["Only those faces of Y₂O₃ that have small cells were tried, so it may have one of lower energy.", "Nothing tests how far the two crystals would react in time, or whether this interface could be grown. Other faces, endings or oxygen contents can give very different values."], "caution": "Some of these results are doubtful; see the notes after them.", "substrate": {"formula": "GeTe", "space_group": "R3m", "lattice_lengths_A": [4.177, 4.177, 10.751], "face": "(11-20)", "cells_in_the_ending": 1, "outer_planes_before_relaxing": "GeTe, GeTe at 2.1 Å", "on_the_relaxed_bare_face": "each element's outermost atom lies at a depth of 0.0 Å for Te and 0.2 Å for Ge", "hse06_gap_eV": 0.6, "r2scan_rvv10_gap_without_spin_orbit_coupling_eV": 0.55, "spin_orbit_coupling_included": true, "bare_ionisation_energy_eV": 4.66, "bare_electron_affinity_eV": 4.06}, "film": {"formula": "Y2O3", "space_group": "Ia-3", "lattice_lengths_A": [10.585, 10.585, 10.585], "face": "(110)", "cells_in_the_ending": 1, "outer_planes_before_relaxing": "YO₃, Y₃O₂ at 0.4 Å, O at 0.6 Å, Y₃O₃ at 2.1 Å", "on_the_relaxed_bare_face": "each element's outermost atom lies at a depth of 0.0 Å for O and 0.2 Å for Y", "note": "The lattice lengths are the unstrained crystal's, and the bare levels the strained film's.", "hse06_gap_eV": 5.68, "r2scan_rvv10_gap_without_spin_orbit_coupling_eV": 4.61, "spin_orbit_coupling_included": true, "bare_ionisation_energy_eV": 6.16, "bare_electron_affinity_eV": 0.48}, "fit": "2 cells of Y₂O₃(110) on 6 of GeTe(11-20), with [001] along [0001], in 155.6 Å² and 332 atoms; the film is strained by +1.6% and −3.4% in the plane and +0.6% along its normal", "values": {"valence_offset_eV": -3.42, "conduction_offset_eV": 1.66, "work_of_separation_J_per_m2": 0.82, "shortest_distance_across_A": 1.84, "interface_dipole_eV": -1.92, "alignment": "straddling (type I), with the lower conduction edge in GeTe and the higher valence edge in GeTe"}, "standard_errors": {"work_of_separation_J_per_m2": 0.02, "valence_offset_eV": 0.01, "conduction_offset_eV": 0.01, "interface_dipole_eV": 0.1, "shortest_distance_across_A": 0.02}, "definitions": {"valence_offset_eV": "The film's valence edge less the substrate's.", "conduction_offset_eV": "The film's conduction edge less the substrate's.", "work_of_separation_J_per_m2": "The energy to part the interface into two relaxed slabs, with the film still strained.", "shortest_distance_across_A": "The shortest distance between an atom of the substrate and one of the film.", "interface_dipole_eV": "How far joining raises the film's levels against the substrate's, from where a common vacuum level puts them.", "standard_errors": "Rough allowances for tied endings, a field in a slab, charge in r²SCAN's bands or a semimetal's gap on the k-mesh. They aren't statistical, and leave out the method's own error."}, "search": ["the learned potential PET-MAD, with D3's dispersion, relaxed 64 placings of 2 pairs of endings, and has a work of separation of 0.89 J/m² for this one", "GeTe ends, before relaxing and in one cell of its face, in GeTe, GeTe at 2.1 Å", "Y₂O₃ ends, before relaxing and in one cell of its face, in YO₃, Y₃O₂ at 0.4 Å, O at 0.6 Å, Y₃O₃ at 2.1 Å"], "other_endings": ["in the same DFT with Y₂O₃ ending in Y₃O₃, YO₃ at 0.4 Å, YO₃ at 1.9 Å, Y₃O₂ at 2.2 Å, which ranks 0.04 J/m² behind: valence offset −3.43 eV, conduction offset +1.64 eV, dipole −2.12 eV and work of separation 0.78 J/m², with a bare ionisation energy of 5.98 eV for Y₂O₃ and O–Ge nearest across (its joined cell's furthest atom, of Ge, moved 2.18 Å; less sure, for a rearranged joined cell and the start of a reaction or of mixing)", "another pair of endings ties with the first, in this ranking or in the potential's alone, so its values could have come first"], "bonding": "shortest distance across 1.84 Å (O–Ge, the film's atom first); contacts within 1.17 times their covalent radii and 0.7 Å of both atoms' shortest: O–Ge 2.6 per nm² at 1.84–1.94 Å, Y–Ge 1.9 per nm² at 3.12–3.50 Å, Y–Te 5.1 per nm² at 3.12–3.71 Å", "structure": {"cell_A": [[8.92, 6.002, 0.0], [-8.077, 12.004, 0.0], [0.0, 0.0, 56.0]], "symbols": "Ge Te Ge Te Ge Te Ge Te Ge Te Ge Te Ge Te Ge Te Ge Te Ge Te Ge Te Ge Te Ge Te Ge Te Ge Te Ge Te Ge Te Ge Te Ge Te Ge Te Ge Te Ge Te Ge Te Ge Te Ge Te Ge Te Ge Te Ge Te Ge Te Ge Te Ge Te Ge Te Ge Te Ge Te Ge Te Ge Te Ge Te Ge Te Ge Te Ge Te Ge Te Ge Te Ge Te Ge Te Ge Te Ge Te Ge Te Ge Te Ge Te Ge Te Ge Te Ge Te Ge Te Ge Te Ge Te Ge Te Ge Te Ge Te Ge Te Ge Te Ge Te Ge Te Ge Te Ge Te Ge Te Ge Te Y O O O Y Y O O O Y O Y O O Y Y O O Y O Y O O O Y Y O O O Y O Y O O Y Y O O Y O Y O O O Y Y O O O Y O Y O O Y Y O O Y O Y O O O Y Y O O O Y O Y O O Y Y O O Y O Y O O O Y Y O O O Y O Y O O Y Y O O Y O Y O O O Y Y O O O Y O Y O O Y Y O O Y O Y O O O Y Y O O O Y O Y O O Y Y O O Y O Y O O O Y Y O O O Y O Y O O Y Y O O Y O Y O O O Y Y O O O Y O Y O O Y Y O O Y O Y O O O Y Y O O O Y O Y O O Y Y O O Y O", "substrate_atoms": 132, "positions_from_the_learned_potential_A": [[0.26, 12.07, 7.88], [0.07, 8.76, 7.61], [-1.96, 8.94, 9.49], [-1.95, 11.78, 9.69], [0.48, 12.08, 11.96], [0.1, 8.8, 11.88], [-1.76, 8.99, 13.94], [-1.91, 11.8, 13.94], [0.54, 11.99, 16.03], [0.11, 8.8, 16.03], [-1.76, 8.99, 18.12], [-1.91, 11.8, 18.12], [0.54, 11.99, 20.21], [0.11, 8.8, 20.21], [-1.76, 8.99, 22.3], [-1.91, 11.8, 22.3], [0.52, 12.07, 24.3], [0.11, 8.81, 24.4], [-1.97, 9.0, 26.41], [-2.06, 11.82, 26.48], [1.51, 12.56, 29.94], [0.08, 9.19, 28.24], [8.62, 6.07, 7.88], [0.35, 14.76, 7.61], [-1.68, 14.94, 9.49], [6.4, 5.78, 9.69], [8.83, 6.08, 11.96], [0.38, 14.8, 11.88], [-1.48, 14.99, 13.94], [6.45, 5.79, 13.94], [0.82, 17.99, 16.03], [0.39, 14.8, 16.03], [-1.48, 14.99, 18.12], [6.45, 5.79, 18.12], [0.82, 17.99, 20.21], [0.39, 14.8, 20.21], [-1.48, 14.99, 22.3], [6.45, 5.79, 22.3], [8.78, 6.01, 24.24], [0.43, 14.82, 24.37], [-1.55, 14.95, 26.69], [6.45, 5.85, 26.99], [8.78, 6.18, 28.37], [0.38, 14.76, 28.63], [4.3, 6.07, 7.88], [-3.97, 14.76, 7.61], [2.08, 2.94, 9.49], [2.08, 5.78, 9.69], [4.51, 6.08, 11.96], [4.14, 2.79, 11.88], [2.28, 2.99, 13.94], [2.13, 5.79, 13.94], [4.58, 5.99, 16.03], [-3.92, 14.8, 16.03], [2.28, 2.99, 18.12], [2.13, 5.79, 18.12], [4.58, 5.99, 20.21], [4.15, 2.79, 20.21], [2.28, 2.99, 22.3], [2.13, 5.79, 22.3], [4.29, 6.05, 24.49], [4.13, 2.79, 24.36], [2.14, 3.06, 26.48], [2.12, 5.83, 26.52], [5.28, 6.34, 29.68], [-3.96, 14.74, 28.42], [4.58, 12.07, 7.88], [4.39, 8.76, 7.61], [2.36, 8.94, 9.49], [2.36, 11.78, 9.69], [4.79, 12.08, 11.96], [4.42, 8.8, 11.88], [2.56, 8.99, 13.94], [2.41, 11.8, 13.94], [4.86, 11.99, 16.03], [4.43, 8.8, 16.03], [2.56, 8.99, 18.12], [2.41, 11.8, 18.12], [4.86, 11.99, 20.21], [4.43, 8.8, 20.21], [2.56, 8.99, 22.3], [2.41, 11.8, 22.3], [4.72, 12.01, 24.41], [4.43, 8.79, 24.34], [2.51, 8.9, 26.68], [2.54, 11.75, 26.46], [4.6, 12.02, 28.22], [4.03, 8.64, 29.16], [-4.06, 12.07, 7.88], [-4.25, 8.76, 7.61], [2.64, 14.94, 9.49], [-6.27, 11.78, 9.69], [-3.84, 12.08, 11.96], [-4.22, 8.8, 11.88], [2.84, 14.99, 13.94], [-6.22, 11.8, 13.94], [-3.78, 11.99, 16.03], [-4.21, 8.8, 16.03], [2.84, 14.99, 18.12], [-6.22, 11.8, 18.12], [-3.78, 11.99, 20.21], [-4.21, 8.8, 20.21], [2.84, 14.99, 22.3], [-6.22, 11.8, 22.3], [-3.84, 12.02, 24.34], [-4.24, 8.79, 24.35], [2.53, 14.82, 26.77], [-6.24, 11.76, 26.56], [-4.02, 12.02, 28.34], [-4.21, 8.74, 28.64], [-0.02, 6.07, 7.88], [-0.21, 2.76, 7.61], [6.68, 8.94, 9.49], [-2.24, 5.78, 9.69], [0.19, 6.08, 11.96], [-0.18, 2.79, 11.88], [6.88, 8.99, 13.94], [-2.19, 5.79, 13.94], [0.26, 5.99, 16.03], [-0.17, 2.79, 16.03], [6.88, 8.99, 18.12], [-2.19, 5.79, 18.12], [0.26, 5.99, 20.21], [-0.17, 2.79, 20.21], [6.88, 8.99, 22.3], [-2.19, 5.79, 22.3], [0.27, 6.03, 24.45], [-0.2, 2.8, 24.4], [6.87, 8.99, 26.51], [-2.26, 5.84, 26.45], [-0.48, 6.76, 29.26], [-0.15, 2.97, 28.47], [3.55, 9.6, 48.3], [0.61, 6.0, 48.39], [7.75, 6.22, 48.3], [3.49, 7.43, 48.28], [5.68, 6.99, 48.07], [1.58, 12.99, 48.07], [5.24, 4.91, 47.92], [5.58, 9.3, 47.94], [3.34, 11.76, 48.16], [-0.77, 16.09, 47.89], [0.26, 12.03, 46.69], [2.03, 6.96, 46.73], [2.3, 9.31, 46.57], [-2.31, 5.76, 46.41], [-4.32, 6.75, 46.46], [-0.32, 0.79, 46.34], [2.12, 4.78, 46.29], [6.43, 7.3, 46.02], [-2.25, 3.61, 46.05], [0.35, 16.57, 46.02], [1.46, 12.6, 44.68], [5.2, 4.77, 44.64], [3.01, 7.26, 44.65], [3.57, 11.73, 44.57], [3.03, 9.57, 44.43], [-0.99, 15.61, 44.45], [5.22, 9.26, 44.33], [0.91, 10.47, 44.27], [-0.99, 4.41, 44.26], [5.2, 6.94, 44.19], [-0.03, 7.45, 42.9], [3.98, 3.93, 42.83], [2.17, 13.56, 42.82], [6.76, 7.52, 42.65], [2.11, 6.77, 42.57], [-2.35, 3.77, 42.57], [-2.54, 6.02, 42.49], [2.47, 8.98, 42.32], [0.23, 9.6, 42.31], [4.24, 6.09, 42.24], [-0.59, 15.59, 40.95], [5.22, 9.14, 40.87], [3.74, 12.1, 40.85], [-1.02, 4.29, 40.79], [1.61, 12.97, 40.69], [5.62, 6.95, 40.69], [1.07, 10.81, 40.59], [1.18, 6.27, 40.53], [7.5, 5.76, 40.51], [3.21, 9.95, 40.43], [4.3, 6.0, 39.13], [-2.45, 3.96, 39.07], [-1.77, 15.27, 39.05], [2.1, 8.75, 38.89], [-0.33, 0.77, 38.81], [-4.37, 6.77, 38.8], [6.57, 7.79, 38.73], [2.36, 13.27, 38.56], [2.21, 6.57, 38.54], [4.37, 10.54, 38.48], [5.47, 6.59, 37.18], [1.18, 10.78, 37.1], [-1.42, 4.27, 37.09], [7.6, 5.72, 37.02], [-1.01, 15.57, 36.92], [3.06, 9.59, 36.92], [0.77, 6.25, 36.82], [4.94, 4.44, 36.76], [3.45, 7.4, 36.75], [1.19, 12.95, 36.67], [4.44, 10.47, 35.36], [-0.47, 0.95, 35.32], [6.19, 7.58, 35.29], [2.29, 4.52, 35.09], [-2.32, 3.77, 35.03], [2.11, 6.76, 35.07], [1.92, 9.02, 34.99], [-1.56, 14.98, 34.8], [-4.23, 6.6, 34.8], [-0.2, 3.11, 34.74], [3.42, 9.6, 33.43], [0.77, 6.21, 33.31], [7.74, 6.14, 33.35], [3.47, 7.31, 33.31], [5.66, 6.97, 33.21], [1.57, 12.93, 33.17], [5.11, 4.83, 33.05], [5.64, 9.24, 32.94], [3.5, 11.79, 32.93], [-0.83, 15.92, 32.82], [0.23, 12.13, 31.34], [2.06, 7.04, 31.64], [1.98, 9.31, 31.86], [-2.41, 5.69, 31.3], [4.11, 3.8, 31.37], [-0.24, 0.76, 31.4], [2.3, 4.95, 31.31], [6.39, 7.18, 30.9], [-2.24, 3.55, 31.05], [0.4, 16.63, 31.17], [-4.95, 12.6, 48.3], [1.04, 15.0, 48.39], [-0.75, 9.22, 48.3], [-5.01, 10.43, 48.28], [-2.82, 10.0, 48.07], [1.16, 3.99, 48.07], [-3.26, 7.91, 47.92], [-2.92, 12.3, 47.94], [2.92, 2.76, 48.16], [-1.19, 7.09, 47.89], [-0.16, 3.03, 46.69], [-6.46, 9.97, 46.73], [-6.2, 12.31, 46.57], [-1.89, 14.77, 46.41], [4.17, 3.75, 46.46], [0.1, 9.8, 46.34], [2.54, 13.78, 46.29], [-2.07, 10.3, 46.02], [-1.83, 12.61, 46.05], [-0.07, 7.57, 46.02], [1.03, 3.6, 44.68], [-3.3, 7.77, 44.64], [-5.49, 10.27, 44.65], [3.15, 2.73, 44.57], [-5.47, 12.57, 44.43], [-1.41, 6.6, 44.45], [-3.28, 12.27, 44.33], [0.49, 1.47, 44.27], [-0.57, 13.41, 44.26], [-3.29, 9.94, 44.19], [0.39, 16.45, 42.9], [-4.51, 6.94, 42.83], [1.75, 4.56, 42.82], [-1.74, 10.52, 42.65], [-6.39, 9.77, 42.57], [-1.93, 12.77, 42.57], [-2.12, 15.02, 42.49], [-6.03, 11.98, 42.32], [-0.19, 0.6, 42.31], [-4.26, 9.09, 42.24], [-1.02, 6.59, 40.95], [-3.28, 12.14, 40.87], [3.32, 3.1, 40.85], [-0.6, 13.29, 40.79], [1.19, 3.97, 40.69], [-2.88, 9.95, 40.69], [0.65, 1.81, 40.59], [1.6, 15.27, 40.53], [-1.0, 8.76, 40.51], [-5.29, 12.95, 40.43], [-4.2, 9.0, 39.13], [-2.03, 12.97, 39.07], [-2.19, 6.27, 39.05], [-6.4, 11.75, 38.89], [0.09, 9.77, 38.81], [4.13, 3.77, 38.8], [-1.92, 10.79, 38.73], [1.94, 4.27, 38.56], [-6.29, 9.57, 38.54], [-4.13, 13.54, 38.48], [-3.03, 9.59, 37.18], [0.76, 1.78, 37.1], [-1.0, 13.27, 37.09], [-0.89, 8.73, 37.02], [-1.43, 6.56, 36.92], [-5.44, 12.59, 36.92], [1.19, 15.25, 36.82], [-3.56, 7.44, 36.76], [-5.05, 10.4, 36.75], [0.77, 3.94, 36.67], [-4.07, 13.46, 35.37], [-0.06, 9.9, 35.29], [-2.29, 10.56, 35.28], [2.7, 13.49, 35.09], [-1.95, 12.78, 35.05], [-6.4, 9.77, 35.04], [-6.59, 12.01, 34.96], [-2.0, 5.99, 34.77], [4.27, 3.6, 34.79], [0.19, 12.06, 34.64], [-5.09, 12.58, 33.39], [1.22, 15.08, 33.29], [-0.79, 9.02, 33.3], [-5.08, 10.24, 33.26], [-2.89, 9.97, 33.15], [1.16, 3.98, 33.07], [-3.41, 7.77, 32.98], [-2.88, 12.28, 33.01], [3.04, 2.76, 32.95], [-1.28, 6.87, 32.86], [-0.38, 2.98, 31.84], [-6.55, 9.98, 31.51], [-6.25, 12.19, 31.59], [-2.05, 14.67, 31.47], [-4.32, 6.74, 31.33], [-0.03, 9.75, 31.32], [2.49, 13.67, 31.13], [-2.11, 10.4, 31.15], [-1.98, 12.58, 31.06], [-0.09, 7.46, 30.93]], "relaxed_positions_A": [[0.26, 12.07, 7.88], [0.07, 8.76, 7.61], [-1.96, 8.94, 9.49], [-1.95, 11.78, 9.69], [0.48, 12.08, 11.96], [0.1, 8.8, 11.88], [-1.76, 8.99, 13.94], [-1.91, 11.8, 13.94], [0.54, 11.99, 16.03], [0.11, 8.8, 16.03], [-1.76, 8.99, 18.12], [-1.91, 11.8, 18.12], [0.54, 11.99, 20.21], [0.11, 8.8, 20.21], [-1.76, 8.99, 22.3], [-1.91, 11.8, 22.3], [0.52, 12.05, 24.28], [0.13, 8.82, 24.38], [-1.94, 9.02, 26.35], [-2.08, 11.83, 26.44], [1.53, 12.54, 29.94], [0.08, 9.22, 28.2], [8.62, 6.07, 7.88], [0.35, 14.76, 7.61], [-1.68, 14.94, 9.49], [6.4, 5.78, 9.69], [8.83, 6.08, 11.96], [0.38, 14.8, 11.88], [-1.48, 14.99, 13.94], [6.45, 5.79, 13.94], [0.82, 17.99, 16.03], [0.39, 14.8, 16.03], [-1.48, 14.99, 18.12], [6.45, 5.79, 18.12], [0.82, 17.99, 20.21], [0.39, 14.8, 20.21], [-1.48, 14.99, 22.3], [6.45, 5.79, 22.3], [8.8, 6.01, 24.22], [0.41, 14.79, 24.38], [-1.54, 14.92, 26.63], [6.44, 5.83, 26.92], [8.78, 6.18, 28.29], [0.34, 14.71, 28.62], [4.3, 6.07, 7.88], [-3.97, 14.76, 7.61], [2.08, 2.94, 9.49], [2.08, 5.78, 9.69], [4.51, 6.08, 11.96], [4.14, 2.79, 11.88], [2.28, 2.99, 13.94], [2.13, 5.79, 13.94], [4.58, 5.99, 16.03], [-3.92, 14.8, 16.03], [2.28, 2.99, 18.12], [2.13, 5.79, 18.12], [4.58, 5.99, 20.21], [4.15, 2.79, 20.21], [2.28, 2.99, 22.3], [2.13, 5.79, 22.3], [4.35, 6.05, 24.46], [4.14, 2.81, 24.35], [2.16, 3.09, 26.45], [2.11, 5.86, 26.53], [5.29, 6.32, 29.63], [-3.97, 14.69, 28.4], [4.58, 12.07, 7.88], [4.39, 8.76, 7.61], [2.36, 8.94, 9.49], [2.36, 11.78, 9.69], [4.79, 12.08, 11.96], [4.42, 8.8, 11.88], [2.56, 8.99, 13.94], [2.41, 11.8, 13.94], [4.86, 11.99, 16.03], [4.43, 8.8, 16.03], [2.56, 8.99, 18.12], [2.41, 11.8, 18.12], [4.86, 11.99, 20.21], [4.43, 8.8, 20.21], [2.56, 8.99, 22.3], [2.41, 11.8, 22.3], [4.73, 12.05, 24.38], [4.42, 8.77, 24.38], [2.53, 8.91, 26.63], [2.48, 11.78, 26.45], [4.59, 12.01, 28.17], [4.04, 8.63, 29.09], [-4.06, 12.07, 7.88], [-4.25, 8.76, 7.61], [2.64, 14.94, 9.49], [-6.27, 11.78, 9.69], [-3.84, 12.08, 11.96], [-4.22, 8.8, 11.88], [2.84, 14.99, 13.94], [-6.22, 11.8, 13.94], [-3.78, 11.99, 16.03], [-4.21, 8.8, 16.03], [2.84, 14.99, 18.12], [-6.22, 11.8, 18.12], [-3.78, 11.99, 20.21], [-4.21, 8.8, 20.21], [2.84, 14.99, 22.3], [-6.22, 11.8, 22.3], [-3.85, 12.04, 24.3], [-4.26, 8.81, 24.36], [2.53, 14.79, 26.76], [-6.27, 11.75, 26.46], [-4.08, 11.98, 28.27], [-4.24, 8.73, 28.63], [-0.02, 6.07, 7.88], [-0.21, 2.76, 7.61], [6.68, 8.94, 9.49], [-2.24, 5.78, 9.69], [0.19, 6.08, 11.96], [-0.18, 2.79, 11.88], [6.88, 8.99, 13.94], [-2.19, 5.79, 13.94], [0.26, 5.99, 16.03], [-0.17, 2.79, 16.03], [6.88, 8.99, 18.12], [-2.19, 5.79, 18.12], [0.26, 5.99, 20.21], [-0.17, 2.79, 20.21], [6.88, 8.99, 22.3], [-2.19, 5.79, 22.3], [0.28, 6.03, 24.44], [-0.19, 2.78, 24.39], [6.83, 8.97, 26.47], [-2.27, 5.83, 26.42], [-0.42, 6.78, 29.19], [-0.18, 2.92, 28.42], [3.54, 9.58, 48.26], [0.6, 5.98, 48.35], [7.74, 6.2, 48.27], [3.47, 7.41, 48.24], [5.66, 6.98, 48.03], [1.56, 12.97, 48.03], [5.22, 4.89, 47.88], [5.57, 9.28, 47.9], [3.32, 11.75, 48.13], [-0.79, 16.08, 47.85], [0.25, 12.01, 46.65], [2.02, 6.95, 46.69], [2.28, 9.29, 46.53], [-2.32, 5.75, 46.37], [-4.34, 6.73, 46.43], [-0.34, 0.78, 46.31], [2.11, 4.76, 46.26], [6.41, 7.28, 45.98], [-2.27, 3.59, 46.01], [0.33, 16.56, 45.99], [1.44, 12.58, 44.64], [5.18, 4.75, 44.6], [3.0, 7.25, 44.61], [3.55, 11.71, 44.53], [3.01, 9.55, 44.39], [-1.0, 15.59, 44.42], [5.21, 9.25, 44.29], [0.9, 10.46, 44.23], [-1.0, 4.39, 44.22], [5.19, 6.92, 44.15], [-0.04, 7.43, 42.86], [3.97, 3.92, 42.8], [2.15, 13.54, 42.78], [6.74, 7.5, 42.61], [2.09, 6.75, 42.53], [-2.37, 3.75, 42.54], [-2.55, 6.0, 42.46], [2.45, 8.96, 42.29], [0.22, 9.59, 42.27], [4.23, 6.07, 42.21], [-0.61, 15.58, 40.91], [5.21, 9.12, 40.83], [3.72, 12.08, 40.81], [-1.03, 4.27, 40.75], [1.59, 12.96, 40.65], [5.6, 6.93, 40.65], [1.06, 10.8, 40.55], [1.16, 6.25, 40.49], [7.48, 5.74, 40.47], [3.19, 9.93, 40.39], [4.29, 5.98, 39.1], [-2.47, 3.95, 39.03], [-1.78, 15.26, 39.01], [2.09, 8.73, 38.85], [-0.35, 0.75, 38.77], [-4.39, 6.75, 38.77], [6.56, 7.77, 38.69], [2.35, 13.25, 38.52], [2.19, 6.56, 38.51], [4.36, 10.52, 38.44], [5.45, 6.57, 37.14], [1.16, 10.76, 37.06], [-1.44, 4.25, 37.05], [7.59, 5.71, 36.99], [-1.02, 15.55, 36.89], [3.05, 9.57, 36.88], [0.76, 6.23, 36.78], [4.92, 4.42, 36.72], [3.44, 7.38, 36.71], [1.18, 12.93, 36.63], [4.43, 10.46, 35.33], [-0.48, 0.94, 35.28], [6.18, 7.57, 35.26], [2.28, 4.51, 35.06], [-2.33, 3.76, 34.98], [2.09, 6.75, 35.03], [1.9, 9.0, 34.97], [-1.57, 14.96, 34.77], [-4.24, 6.58, 34.76], [-0.21, 3.1, 34.71], [3.41, 9.57, 33.4], [0.76, 6.19, 33.28], [7.73, 6.14, 33.31], [3.46, 7.29, 33.28], [5.65, 6.96, 33.17], [1.56, 12.92, 33.14], [5.1, 4.82, 33.03], [5.63, 9.22, 32.91], [3.48, 11.77, 32.91], [-0.84, 15.92, 32.79], [0.22, 12.11, 31.31], [2.05, 7.02, 31.6], [1.96, 9.26, 31.85], [-2.45, 5.67, 31.29], [4.11, 3.78, 31.35], [-0.25, 0.76, 31.36], [2.3, 4.92, 31.3], [6.39, 7.17, 30.87], [-2.24, 3.53, 31.0], [0.39, 16.63, 31.14], [-4.96, 12.58, 48.26], [1.02, 14.98, 48.35], [-0.76, 9.21, 48.27], [-5.03, 10.41, 48.24], [-2.84, 9.98, 48.03], [1.14, 3.97, 48.03], [-3.28, 7.9, 47.88], [-2.93, 12.28, 47.9], [2.9, 2.74, 48.13], [-1.21, 7.07, 47.85], [-0.17, 3.01, 46.65], [-6.48, 9.95, 46.69], [-6.22, 12.29, 46.53], [-1.9, 14.75, 46.37], [4.16, 3.73, 46.43], [0.08, 9.78, 46.31], [2.53, 13.77, 46.26], [-2.09, 10.28, 45.98], [-1.84, 12.6, 46.01], [-0.09, 7.55, 45.99], [1.02, 3.58, 44.64], [-3.31, 7.75, 44.6], [-5.5, 10.25, 44.61], [3.13, 2.71, 44.53], [-5.48, 12.56, 44.39], [-1.42, 6.59, 44.42], [-3.29, 12.25, 44.29], [0.48, 1.46, 44.23], [-0.58, 13.39, 44.22], [-3.31, 9.92, 44.15], [0.38, 16.43, 42.86], [-4.53, 6.92, 42.8], [1.73, 4.54, 42.78], [-1.76, 10.5, 42.61], [-6.41, 9.75, 42.53], [-1.95, 12.75, 42.54], [-2.13, 15.0, 42.46], [-6.04, 11.96, 42.29], [-0.2, 0.58, 42.27], [-4.27, 9.07, 42.21], [-1.03, 6.57, 40.91], [-3.29, 12.13, 40.83], [3.3, 3.08, 40.81], [-0.61, 13.27, 40.75], [1.17, 3.95, 40.65], [-2.9, 9.93, 40.65], [0.63, 1.8, 40.55], [1.58, 15.26, 40.49], [-1.02, 8.74, 40.47], [-5.3, 12.93, 40.39], [-4.21, 8.98, 39.1], [-2.05, 12.95, 39.03], [-2.2, 6.25, 39.01], [-6.41, 11.73, 38.85], [0.08, 9.75, 38.77], [4.11, 3.75, 38.77], [-1.94, 10.78, 38.69], [1.93, 4.25, 38.52], [-6.31, 9.56, 38.51], [-4.14, 13.52, 38.44], [-3.04, 9.58, 37.14], [0.74, 1.76, 37.06], [-1.02, 13.25, 37.05], [-0.91, 8.71, 36.99], [-1.45, 6.55, 36.89], [-5.45, 12.57, 36.88], [1.18, 15.24, 36.78], [-3.57, 7.42, 36.72], [-5.06, 10.38, 36.71], [0.76, 3.93, 36.63], [-4.08, 13.44, 35.34], [-0.08, 9.89, 35.25], [-2.31, 10.54, 35.25], [2.69, 13.47, 35.06], [-1.96, 12.76, 35.01], [-6.42, 9.76, 35.0], [-6.6, 11.99, 34.93], [-2.01, 5.98, 34.74], [4.26, 3.58, 34.75], [0.18, 12.04, 34.61], [-5.09, 12.55, 33.36], [1.2, 15.08, 33.26], [-0.81, 9.02, 33.27], [-5.09, 10.23, 33.23], [-2.9, 9.96, 33.11], [1.15, 3.97, 33.03], [-3.43, 7.76, 32.94], [-2.88, 12.26, 32.97], [3.03, 2.73, 32.93], [-1.29, 6.86, 32.82], [-0.4, 2.98, 31.83], [-6.57, 9.96, 31.48], [-6.26, 12.18, 31.57], [-2.07, 14.64, 31.49], [-4.35, 6.72, 31.3], [-0.03, 9.74, 31.27], [2.47, 13.67, 31.13], [-2.12, 10.4, 31.12], [-1.97, 12.57, 31.0], [-0.1, 7.44, 30.88]], "largest_force_eV_per_A": 0.071}, "notes_on_the_results": {"warnings": ["The joined cell has rearranged, moving an atom of Ge in GeTe by 1.8 Å, and another search could end elsewhere.", "The crystals have begun to react or mix, and the values include that. These atoms have lost at least half of their shortest bonds to their own crystal, and are bonded to the other: 3 Ge of GeTe (from Te to O).", "The comparison with measurements had no search of the whole zone, and took every spin–orbit shift from r²SCAN, so it doesn't test how the edges of GeTe are found here."]}, "run_times": ["structure search with the learned potential PET-MAD and D3 (332 atoms): 864 s on 16 vCPUs (Intel Xeon).", "r²SCAN+rVV10 potentials and edges of a bulk crystal in our DFT code, 2 runs (2 to 40 atoms): 9 to 11 s each on 16 vCPUs (AMD EPYC).", "HSE06 band edges of a bulk crystal in our DFT code (2 atoms): 11 s on 16 vCPUs (AMD EPYC).", "HSE06 band edges of a bulk crystal in our DFT code (40 atoms): 12 s on 60 vCPUs (AMD EPYC).", "r²SCAN+rVV10 relaxation of a slab in our DFT code, 2 runs (332 atoms): 2,068 to 3,778 s each on 60 vCPUs (AMD EPYC).", "r²SCAN+rVV10 single point of a slab in our DFT code, 2 runs (332 atoms): 448 to 1,172 s each on 60 vCPUs (AMD EPYC, Intel Xeon).", "r²SCAN+rVV10 relaxation of a slab in our DFT code, 3 runs (132 to 200 atoms): 180 to 537 s each on 16 vCPUs (AMD EPYC, Intel Xeon).", "r²SCAN+rVV10 single point of a slab in our DFT code, 3 runs (132 to 200 atoms): 103 to 226 s each on 16 vCPUs (AMD EPYC, Intel Xeon).", "HSE06 band edges of GeTe, at listed points and over the zone, in our DFT code (2 atoms): 11 s on 16 vCPUs (AMD EPYC).", "HSE06 band edges of GeTe over the zone, without and with spin–orbit coupling, each started from r²SCAN, in our DFT code (2 atoms): 110 s on 16 vCPUs (Intel Xeon).", "HSE06 band edges of Y₂O₃, at listed points and over the zone, in our DFT code (40 atoms): 21 s on 16 vCPUs (AMD EPYC)."]}